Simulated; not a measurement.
{"reaction": "Rh(Me-amd)(CO)2 + Cl → Rh(CH3NC(CH3)NCH2)(CO)2 + HCl", "what": "Abstraction in the gas: Cl takes H from C.", "abbreviations": {"Me-amd": "N,N'-dimethylacetamidinate, C4H9N2"}, "about": "One reaction of two uncharged molecules in the gas. The first is a precursor for atomic layer or chemical vapour deposition, a fragment of one or the product of its earlier exchanges, and the other a co-reactant, etchant, by-product or radical that it may meet. Such reactions run where doses overlap, and are only analogues of those on a surface. The reaction was listed by rule, so the same pair may react faster in another way, and its molecules may never have been made. Each is taken as a monomer, though some, such as BH3 and many of Al's, dimerise. Formulas show which atoms are joined, and no multiple bonds.", "method": {"program": "PySCF 2.15.1, in Gaussian basis sets with density fitting. Elements beyond Kr have scalar-relativistic core potentials, and lighter ones no relativity.", "search": "The learned potential OrbMol-v2 searched each molecule's shapes, conformers and spins. It sought the path from random guesses with the bonds half made, and by drawing the free molecules together, and followed each saddle down on both sides. Isomers of one complex are taken to interconvert freely.", "structures": "The lowest few forms of each molecule and the lowest path's saddles were relaxed in ωB97X-D3(BJ), in def2-TZVP with def2-SVP on C and H. So were that path's intermediates, and the reactants' complex and the deepest one where the potential binds them by over 34 kJ/mol, in one whole spin. That functional also gave the harmonic vibrations (by finite differences), the dipoles, the Mayer bond orders and the Hirshfeld charges, whose free atoms are spherical, spin-restricted Hartree–Fock ones.", "energies": "Single points on those structures in def2-TZVPD, with no counterpoise correction. ωB97M-V is the main method, and each molecule has the spin that is lowest in it. Open shells are unrestricted, and so is a singlet saddle, pair's complex or molecule with a partly filled d shell, where ωB97X-D3(BJ) finds that lower. Those states were tested for stability only in that functional, from which the others start. The d⁰ molecules of Cr, Ru and Os were tested too, unless a doubt says otherwise, but are taken as open shells only where all four functionals prefer that by 8 kJ/mol or more, since exact exchange favours it. Other singlet molecules are restricted and untested. r²SCAN has no exact exchange, and usually puts barriers too low. Spin–orbit coupling is left out, but for the levels of free O, OH and halogen atoms, which are from separate first-order PBE0 runs in our DFT code.", "thermal_terms": "Ideal gases at 1 bar, of rigid rotors with unscaled harmonic vibrations, each in one conformer. The entropy of modes under about 100 cm⁻¹ is damped by Grimme's formula. All the methods share these terms.", "rates": "Transition-state theory from the free reactants over each saddle, with Eckart's tunnelling. That is in series with their meeting, as hard spheres 5 Å across, and with the products' parting, by detailed balance with such a meeting (or for a single product, with its falling apart at kT/h). They're forward rates, in the limit of high pressure, with any complex in a steady state. An error of 10 kJ/mol changes one eightfold at 300 °C. The shared entropies' error can be tenfold too, and isn't in the spread."}, "known_errors": ["Against measurements on small molecules, ωB97M-V missed three of our five marks. Its reaction enthalpies are off by 7 kJ/mol on average (8%) in 27 cases with no transition metal, which passed, and by 20 (24%) in 14 with one, which missed. Its 16 rates of abstraction are off threefold on average, which passed. Its 12 other rates are off twentyfold, and their changes between like cases by 106%, which missed. The worst are its only two of transition metals: Ti(NMe2)4 with NH3 is ten million times too slow, for no known reason, and Fe(CO)4 with H2, which changes spin, 20,000 times too fast. Its 20 activation energies are off by 7 kJ/mol (42%), which missed. In that order CCSD(T), which lacks that Ti case, is off by 6%, 16%, elevenfold, eightfold and 21%. Four more cases have no calculated rate. Nearly all the rates are of silanes and germanes, and none is of Mo, W, Ru, Rh or Ir, nor of an exchange between centres, a silylation, an addition to an oxo or a transfer of O.", "In 47 random cases with a rate, most of them small, a separate search from other random starts gave one over ten times higher in 1 (2%), by 300,000 times, and over ten times lower in 2.", "DFT refines only the potential's lowest saddle for a stage, unless that fails. "], "molecules": {"Rh(Me-amd)(CO)2": {"spin": "singlet", "reacting_bonds": ["C–H 1.10 Å, order 0.96"], "charges_e": ["Rh +0.22", "C -0.07"], "dipole_D": 3.68, "symmetry_number": 1}, "Cl": {"spin": "doublet", "dipole_D": 0.0, "symmetry_number": 1}, "Rh(CH3NC(CH3)NCH2)(CO)2": {"spin": "doublet", "charges_e": ["Rh +0.19"], "dipole_D": 3.38, "symmetry_number": 1}, "HCl": {"spin": "singlet", "reacting_bonds": ["Cl–H 1.28 Å, order 0.99"], "charges_e": ["Cl -0.13"], "dipole_D": 1.26, "symmetry_number": 1}}, "reaction_enthalpy_at_298_K_kJ_mol": {"ωB97M-V": -74.3, "PW6B95-D3(BJ)": -79.4, "PBE0-D3(BJ)": -79.3, "r²SCAN-D4": -89.1, "range": "14.8 kJ/mol, 18% of their mean size", "signs": "agree"}, "of_which_zero_point_kJ_mol": -14.7, "reaction_entropy_at_298_K_J_mol_K": 15.2, "ωB97M-V_reaction_free_energy_at_1_bar_kJ_mol": {"100 °C": -80.3, "200 °C": -82.4, "300 °C": -84.6, "400 °C": -86.9}, "paths": [{"whole_spin": "doublet", "tries": 312, "path": "The lowest found. A lower one may exist.", "stages": [{"saddle_between": "the reactants' complex and the products' complex, by descents in DFT", "imaginary_mode_cm-1": "383i", "enthalpy_over_the_free_reactants_at_298_K_kJ_mol": {"ωB97M-V": -58.4, "PW6B95-D3(BJ)": -76.9, "PBE0-D3(BJ)": -79.7, "r²SCAN-D4": -101.9, "range": "43.5 kJ/mol, 55% of their mean size", "signs": "agree"}, "of_which_zero_point_kJ_mol": -8.1, "entropy_at_298_K_J_mol_K": -131.0, "parting": ["C–H 1.21 Å, order 0.69"], "forming": ["Cl–H 1.84 Å, order 0.30"], "other_bonds_between_the_two": ["Rh–Cl 3.14 Å, order 0.22"], "charge_on_the_first_reactants_atoms_e": 0.41, "spin_on_them": 0.78, "structure_Å": "Rh 0.00 0.00 0.00; C 2.19 -0.05 2.28; H 3.04 -0.40 1.67; H 2.51 0.41 3.22; H 1.55 -1.04 2.55; N 1.25 0.65 1.53; C 0.24 1.35 2.13; C 0.27 1.80 3.56; H 1.24 2.24 3.80; H 0.11 0.91 4.20; H -0.52 2.53 3.77; N -0.76 1.44 1.29; C -2.04 2.04 1.58; H -2.71 1.29 2.04; H -1.96 2.90 2.25; H -2.50 2.37 0.64; C -1.33 -0.14 -1.31; O -2.15 -0.19 -2.09; C 1.02 -1.34 -0.84; O 1.65 -2.16 -1.30; Cl 0.00 -2.03 2.40"}], "lowest_complexes_found": [{"what": "the reactants' complex", "enthalpy_over_the_free_reactants_at_298_K_kJ_mol": {"ωB97M-V": -185.2, "PW6B95-D3(BJ)": -176.9, "PBE0-D3(BJ)": -177.3, "r²SCAN-D4": -186.9, "range": "10.0 kJ/mol, 6% of their mean size", "signs": "agree"}, "entropy_at_298_K_J_mol_K": -129.0, "parting": ["C–H 1.10 Å, order 0.95"], "forming": ["Cl–H 3.09 Å, order 0.00"], "other_bonds_between_the_two": ["Rh–Cl 2.46 Å, order 0.85"], "charge_on_the_first_reactants_atoms_e": 0.4, "spin_on_them": 0.78}]}], "rates": {"°C": [100, 200, 300, 400], "log10_rate_constant_cm3_per_molecule_and_s": {"ωB97M-V": [-9.4, -9.4, -9.3, -9.3], "PW6B95-D3(BJ)": [-9.4, -9.3, -9.3, -9.3], "PBE0-D3(BJ)": [-9.4, -9.3, -9.3, -9.3], "r²SCAN-D4": [-9.4, -9.3, -9.3, -9.3], "range": [0.0, 0.1, 0.0, 0.0]}, "ωB97M-V_log10_chance_per_collision": [0.0, 0.0, 0.0, -0.1], "ωB97M-V_limited_at_300_°C_by": "the reactants' meeting, so this is only a ceiling, and the need to line up can make the real rate far lower", "ωB97M-V_tunnelling_factor_at_the_highest_saddle": [1.0, 1.0, 1.0, 1.0]}, "doubts": ["Some of these results are doubtful; see the notes after them."], "notes_on_the_results": {"doubts": ["Its highest saddle lies below the free reactants in electronic energy, where transition-state theory overstates the rate. No barrier was sought on the way into the complex before it."]}, "run_times": ["search over shapes, conformers and spins, with the learned potential OrbMol-v2, 3 runs (2 to 20 atoms): 10 to 130 s each on 4 vCPUs (AMD EPYC).", "ωB97X-D3(BJ) relaxations and vibrations, and single points in four functionals, in PySCF (20 atoms): 1,319 s on 16 vCPUs (AMD EPYC).", "ωB97X-D3(BJ) relaxations and vibrations, and single points in four functionals, in PySCF, 2 runs (1 to 2 atoms): 4 to 8 s each on 4 vCPUs (AMD EPYC).", "ωB97X-D3(BJ) relaxations and vibrations, and single points in four functionals, in PySCF (19 atoms): 4,941 s on 8 vCPUs (AMD EPYC).", "search for a reaction's path, with the learned potential OrbMol-v2, 2 runs (21 atoms): 601 to 1,829 s each on 16 vCPUs (AMD EPYC, Intel Xeon).", "ωB97X-D3(BJ) saddle search and vibrations, and single points in four functionals, in PySCF (21 atoms): 9,552 s on 16 vCPUs (AMD EPYC).", "ωB97X-D3(BJ) relaxation of a complex, its vibrations, and single points in four functionals, in PySCF (21 atoms): 3,771 s on 16 vCPUs (AMD EPYC)."]}